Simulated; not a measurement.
{"series": "Ir clusters on Rh(111)", "what_changes": "the number of atoms", "about": "These values are gathered from the members' own records, and the series may have further members that aren't given here. A pair of members is compared in the methods that have both. The methods disagree on it if two put it in opposite orders, each by more than any stated margin, and it's otherwise too close to tell if one is within that margin. Signs are counted likewise. A percentage is null where the mean size is within the margin. Agreement between methods doesn't show that they're right.", "quantities": [{"quantity": "heaped less flat, for the whole cluster (positive if flat is lower), in eV", "methods_and_checks": ["Slab DFT in our DFT code, on the lowest flat and heaped clusters that a search with learned potentials and DFT found. Each semilocal method relaxed those, and any hybrid's or VASP's values are single points. A positive binding is a gain. One that breaks or much stretches a bond of the slab counts as reacted, and is used only where no other was found, or where most clusters react. A cluster is heaped if an atom sits on top of others, or stands over 1.2 Å above one and clearly further from the slab, so an upright one counts. Any other is called flat, and can be tilted, puckered or even three-dimensional. Either may be a saddle. This method missed our own marks against measurements. In r²SCAN+rVV10, dimers' binding on metals had a median error of 47% (0.09 eV; always guessing the measured median gives 34%), too strong in 6 of 14, with the right sign in 10 of 11 changes over 0.1 eV. Lone atoms' binding, nearly all on metals, had a median error of 26% (0.53 eV; always guessing the measured median gives 15%), too strong in 21 of 26, with the right sign in 48 of 62 changes over 0.1 eV. Whether the flat cluster of six is the lower gave the observed wetting in 50 of 59 pairs, and wrongly said 'wets' in 9 and 'does not wet' in 0, while guessing that metals alone are wetted gets 50. No nitride, silica or passivated face was among these. The search can miss a form's lowest cluster, and the slab, its mesh or a sheet's cell can be too small. A search of twice the effort from another seed, on 25 random pairs whose surface mostly stays intact, ended over 0.1 eV lower for 8 of 129 structures and as much higher for 1 (by at most 1.2 eV, or 11% of that one's binding against free atoms). It found 6 forms that the first hadn't, and missed 3. With a denser mesh (and a metal one layer thicker) or a wider sheet, the binding per atom of 12 clusters of four against free atoms moved by at most 0.09 eV (2%). Heaped less flat moved by at most 0.11 eV (10% of its mean size), but for one case whose new search missed the lowest heap, by 2.0 eV."], "members": [{"member": "2 atoms", "note": "Its own record lists doubts.", "PBEsol": 2.2, "r²SCAN+rVV10": 2.1, "RPBE": 1.57}, {"member": "3 atoms", "note": "Its own record lists doubts.", "PBEsol": 1.3, "r²SCAN+rVV10": 1.2, "RPBE": 0.94}, {"member": "4 atoms", "note": "Its own record lists doubts.", "PBEsol": 0.76, "r²SCAN+rVV10": 0.92, "RPBE": 0.5}, {"member": "5 atoms", "note": "Its own record lists doubts.", "PBEsol": 0.68, "r²SCAN+rVV10": 0.7, "RPBE": 0.45}, {"member": "6 atoms", "note": "Its own record lists doubts.", "PBEsol": 1.11, "r²SCAN+rVV10": 1.0, "RPBE": 0.95}], "agreement": {"margin": 0.05, "all methods": {"on_each_member's_sign": {"agree": 5, "disagree": 0}, "on_each_pair's_order": {"agree": 8, "disagree": 0, "too_close_to_tell": 2}}, "r²SCAN+rVV10 against PBEsol": {"on_each_member's_sign": {"agree": 5, "disagree": 0}, "on_each_pair's_order": {"agree": 10, "disagree": 0}, "mean_difference": -0.026, "mean_absolute_difference_as_percent_of_the_mean_size": 8.1, "mean_absolute_difference_in_changes_between_members_as_percent_of_their_mean_size": 18.4}, "RPBE against PBEsol": {"on_each_member's_sign": {"agree": 5, "disagree": 0}, "on_each_pair's_order": {"agree": 8, "disagree": 0, "too_close_to_tell": 2}, "mean_difference": -0.328, "mean_absolute_difference_as_percent_of_the_mean_size": 27.1, "mean_absolute_difference_in_changes_between_members_as_percent_of_their_mean_size": 29.9}}}, {"quantity": "binding of the last atom, against a lone adatom, in eV", "methods_and_checks": ["Slab DFT in our DFT code, on the lowest flat and heaped clusters that a search with learned potentials and DFT found. Each semilocal method relaxed those, and any hybrid's or VASP's values are single points. A positive binding is a gain. One that breaks or much stretches a bond of the slab counts as reacted, and is used only where no other was found, or where most clusters react. A cluster is heaped if an atom sits on top of others, or stands over 1.2 Å above one and clearly further from the slab, so an upright one counts. Any other is called flat, and can be tilted, puckered or even three-dimensional. Either may be a saddle. This method missed our own marks against measurements. In r²SCAN+rVV10, dimers' binding on metals had a median error of 47% (0.09 eV; always guessing the measured median gives 34%), too strong in 6 of 14, with the right sign in 10 of 11 changes over 0.1 eV. Lone atoms' binding, nearly all on metals, had a median error of 26% (0.53 eV; always guessing the measured median gives 15%), too strong in 21 of 26, with the right sign in 48 of 62 changes over 0.1 eV. Whether the flat cluster of six is the lower gave the observed wetting in 50 of 59 pairs, and wrongly said 'wets' in 9 and 'does not wet' in 0, while guessing that metals alone are wetted gets 50. No nitride, silica or passivated face was among these. The search can miss a form's lowest cluster, and the slab, its mesh or a sheet's cell can be too small. A search of twice the effort from another seed, on 25 random pairs whose surface mostly stays intact, ended over 0.1 eV lower for 8 of 129 structures and as much higher for 1 (by at most 1.2 eV, or 11% of that one's binding against free atoms). It found 6 forms that the first hadn't, and missed 3. With a denser mesh (and a metal one layer thicker) or a wider sheet, the binding per atom of 12 clusters of four against free atoms moved by at most 0.09 eV (2%). Heaped less flat moved by at most 0.11 eV (10% of its mean size), but for one case whose new search missed the lowest heap, by 2.0 eV."], "members": [{"member": "2 atoms", "note": "Its own record lists doubts.", "PBEsol": 1.08, "r²SCAN+rVV10": 0.89, "RPBE": 0.86}, {"member": "3 atoms", "note": "Its own record lists doubts.", "PBEsol": 1.48, "r²SCAN+rVV10": 1.31, "RPBE": 1.3}, {"member": "4 atoms", "note": "Its own record lists doubts.", "PBEsol": 1.48, "r²SCAN+rVV10": 1.48, "RPBE": 1.08}, {"member": "5 atoms", "note": "Its own record lists doubts.", "PBEsol": 1.78, "r²SCAN+rVV10": 1.59, "RPBE": 1.45}, {"member": "6 atoms", "note": "Its own record lists doubts.", "PBEsol": 2.1, "r²SCAN+rVV10": 1.97, "RPBE": 1.79}], "agreement": {"margin": 0.05, "all methods": {"on_each_member's_sign": {"agree": 5, "disagree": 0}, "on_each_pair's_order": {"agree": 9, "disagree": 1}}, "r²SCAN+rVV10 against PBEsol": {"on_each_member's_sign": {"agree": 5, "disagree": 0}, "on_each_pair's_order": {"agree": 9, "disagree": 0, "too_close_to_tell": 1}, "mean_difference": -0.136, "mean_absolute_difference_as_percent_of_the_mean_size": 8.6, "mean_absolute_difference_in_changes_between_members_as_percent_of_their_mean_size": 18.8}, "RPBE against PBEsol": {"on_each_member's_sign": {"agree": 5, "disagree": 0}, "on_each_pair's_order": {"agree": 9, "disagree": 0, "too_close_to_tell": 1}, "mean_difference": -0.288, "mean_absolute_difference_as_percent_of_the_mean_size": 18.2, "mean_absolute_difference_in_changes_between_members_as_percent_of_their_mean_size": 23.5}}}, {"quantity": "energy per atom over the bulk metal, in eV", "methods_and_checks": ["Slab DFT in our DFT code, on the lowest flat and heaped clusters that a search with learned potentials and DFT found. Each semilocal method relaxed those, and any hybrid's or VASP's values are single points. A positive binding is a gain. One that breaks or much stretches a bond of the slab counts as reacted, and is used only where no other was found, or where most clusters react. A cluster is heaped if an atom sits on top of others, or stands over 1.2 Å above one and clearly further from the slab, so an upright one counts. Any other is called flat, and can be tilted, puckered or even three-dimensional. Either may be a saddle. This method missed our own marks against measurements. In r²SCAN+rVV10, dimers' binding on metals had a median error of 47% (0.09 eV; always guessing the measured median gives 34%), too strong in 6 of 14, with the right sign in 10 of 11 changes over 0.1 eV. Lone atoms' binding, nearly all on metals, had a median error of 26% (0.53 eV; always guessing the measured median gives 15%), too strong in 21 of 26, with the right sign in 48 of 62 changes over 0.1 eV. Whether the flat cluster of six is the lower gave the observed wetting in 50 of 59 pairs, and wrongly said 'wets' in 9 and 'does not wet' in 0, while guessing that metals alone are wetted gets 50. No nitride, silica or passivated face was among these. The search can miss a form's lowest cluster, and the slab, its mesh or a sheet's cell can be too small. A search of twice the effort from another seed, on 25 random pairs whose surface mostly stays intact, ended over 0.1 eV lower for 8 of 129 structures and as much higher for 1 (by at most 1.2 eV, or 11% of that one's binding against free atoms). It found 6 forms that the first hadn't, and missed 3. With a denser mesh (and a metal one layer thicker) or a wider sheet, the binding per atom of 12 clusters of four against free atoms moved by at most 0.09 eV (2%). Heaped less flat moved by at most 0.11 eV (10% of its mean size), but for one case whose new search missed the lowest heap, by 2.0 eV."], "members": [{"member": "2 atoms", "note": "Its own record lists doubts.", "PBEsol": 1.98, "r²SCAN+rVV10": 1.97, "RPBE": 1.65}, {"member": "3 atoms", "note": "Its own record lists doubts.", "PBEsol": 1.67, "r²SCAN+rVV10": 1.69, "RPBE": 1.37}, {"member": "4 atoms", "note": "Its own record lists doubts.", "PBEsol": 1.51, "r²SCAN+rVV10": 1.5, "RPBE": 1.28}, {"member": "5 atoms", "note": "Its own record lists doubts.", "PBEsol": 1.36, "r²SCAN+rVV10": 1.37, "RPBE": 1.15}, {"member": "6 atoms", "note": "Its own record lists doubts.", "PBEsol": 1.2, "r²SCAN+rVV10": 1.21, "RPBE": 1.01}], "agreement": {"margin": 0.04, "all methods": {"on_each_member's_sign": {"agree": 5, "disagree": 0}, "on_each_pair's_order": {"agree": 10, "disagree": 0}}, "r²SCAN+rVV10 against PBEsol": {"on_each_member's_sign": {"agree": 5, "disagree": 0}, "on_each_pair's_order": {"agree": 10, "disagree": 0}, "mean_difference": 0.004, "mean_absolute_difference_as_percent_of_the_mean_size": 0.8, "mean_absolute_difference_in_changes_between_members_as_percent_of_their_mean_size": 4.3}, "RPBE against PBEsol": {"on_each_member's_sign": {"agree": 5, "disagree": 0}, "on_each_pair's_order": {"agree": 10, "disagree": 0}, "mean_difference": -0.252, "mean_absolute_difference_as_percent_of_the_mean_size": 16.3, "mean_absolute_difference_in_changes_between_members_as_percent_of_their_mean_size": 19.8}}}]}